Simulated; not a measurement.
{"what": "One Ar atom of 25 eV hits Si(100)-(2×1), with one H on each dimer atom, after adding 2.5 HCl per nm², along the normal, as an ion from a plasma would", "aimed_at": "point 1 of an evenly scattered sequence", "series": "Other records change one of the energy, the projectile, the angle, the aim and the surface.", "method": "Born–Oppenheimer dynamics on r²SCAN forces from plane-wave PAW DFT in VASP, at a cutoff of 400 eV, with the PAW files Si_GW, H_GW, Cl_h and Ar_GW, the Γ point, Gaussian smearing of 0.08 eV and no dipole correction. Our script moved the atoms by velocity Verlet, with a varying time step. The slab was relaxed in r²SCAN, to forces of 0.04 eV/Å, and starts at rest, with no thermal or zero-point motion. The Ar arrives as a neutral atom with 25 eV far from the surface, and stands for an ion that has been neutralised on its way in. The atoms at the slab's back are on weak springs, with friction and a mass of at least 16 daltons, so that they take up the shock as a deep solid would. Atoms over 6.1 Å to the side of the first contact have a weaker friction, which takes up what would have spread sideways, unless the projectile has touched them or they're off their sites. Spin-polarised states are tried as atoms come loose. They're also tried every 70 steps while a bond is broken. From 380 fs on, up to 32 more trials come every four steps while a recoil of B, C, N, O, S, Se, Mo or W that has been torn from its bonds has no moment, or has come back with a high spin (when a lower one is tried), and up to 20 of them every ten steps while a bond is broken and there's no spin. A torn recoil counts as loose. If a trial's state is lower, and the atom or group that gains the moment is loose, that gets the difference back as motion, having been pulled back by too high a state. Otherwise the difference is lost. Whatever comes clear of the slab is taken out of the cell, and its energy is corrected for the rest of its way by calculating it and the slab apart. The run ends 60 fs after the last atom had 1 eV or was on its way out, or at a limit of time or steps. It goes on for up to 510 fs after the hardest collision while a halogen, or a projectile heavier than He, is driven in and most of the energy is potential, since it may then rebound. If a bond has changed, an atom other than H is over 2 Å from its place, or the slab has gained or lost an atom, it's then relaxed with its back held, which is a sudden quench.", "surface": "The slab was cut from the bulk crystal, with 7 atomic layers and an H-capped back. The lowest 2 layers and their H are held. This is the flat monohydride, whereas a wafer that was last cleaned in HF is rougher and richer in H. The modified layer is the lowest of 4,594 structures that a search on learned potentials tried, of which r²SCAN+rVV10 in our DFT code relaxed and ranked the best. It needn't be the form that a plasma leaves. For this impact it was repeated sideways, to 2 times the area and thickened by 2.7 Å of its crystal. The cell is Si₁₄₄Cl₆H₅₄, over 236 Å², and 14.9 Å thick. Here only 64 atoms count as its back, and the rest are free. Before the impact, as judged by distance, 6 of the cell's 6 Cl atoms are already bonded to the host (as 2 SiCl and 2 SiCl₂).", "known_errors": "This is one trajectory, and no yield or mean. The first collision changes smoothly with the aim and the energy, but what leaves and what damage stays can change wholly with a shift of a few tenths of an Å, as a real surface's vibrations would bring. The surface is undamaged, where one under a plasma is soon disordered. The electrons stay in their ground state, so an ion's neutralisation energy and any heating of the electrons are left out. Along the part of its path that lies no more than 1 Å outside the slab, Lindhard and Scharff's formula puts the projectile's loss to them at 1.3 eV (5% of its energy), which is only a rough guide for so slow an atom. The usual cells' sizes and frictions were tested with the learned potential NEP89 and a ZBL repulsion, on 780 impacts of Ar at 25 to 75 eV on 13 surfaces, against cells of about 800 to 1,500 atoms, which for the amorphous ones were wider but no deeper. The projectile's fate was the same in 97%, and the energy that it kept differed by a mean 0.4% of the impact's. Where either cell lost an atom off its top, both lost as many in about 70%. The counts of broken bonds differed by 28% of their mean. This sort of impact hasn't been checked against measurements.", "doubts": ["Some of these results are doubtful; see the notes after them."], "depths": "Depths count down from the host's top, which is the highest atom of its own elements in the slab at rest, outside any loose molecule, and are negative above that. Bonds are judged by distance.", "first_atoms_near_the_line_of_flight_in_r²SCAN": [{"atom": "H", "depth_Å": 0.75, "off_the_line_by_Å": 0.89, "bonded_to": "1 Si", "its_shortest_bond_Å": 1.49, "Bader_charge_e": -0.61}, {"atom": "Si", "depth_Å": 2.15, "off_the_line_by_Å": 0.4, "bonded_to": "3 Si and 1 H", "its_shortest_bond_Å": 1.49, "Bader_charge_e": 0.63}, {"atom": "Si", "depth_Å": 3.37, "off_the_line_by_Å": 1.96, "bonded_to": "4 Si", "its_shortest_bond_Å": 2.34}, {"atom": "Si", "depth_Å": 4.79, "off_the_line_by_Å": 1.98, "bonded_to": "4 Si", "its_shortest_bond_Å": 2.32}], "outcome_in_r²SCAN": "The Ar is reflected, and keeps 0.96 eV (3.8% of its energy). Nothing else leaves within 438 fs. Once relaxed, atoms of the slab that have moved by over 1 Å: 3 Si, 2 Cl and 1 H (the deepest began 4.7 Å beneath the host's top), of which 1 took a like atom's place. The furthest move is 4.03 Å. Bonds between its remaining atoms that are broken: 6 Si–Si and 1 Si–H. New ones: 6 Si–Si and 1 Si–H (1.49 to 2.51 Å).", "the_trajectory_in_r²SCAN": {"fs": 438, "steps": 400, "the_projectile's_greatest_depth_Å": 1.7, "its_closest_approaches_Å": {"Cl": 2.84, "H": 1.83, "Si": 1.6}, "falls_to_a_lower_electronic_state": ["0.11 eV at 74 fs", "0.03 eV at 152 fs"], "what_came_clear": [{"what": "Ar", "through": "the top", "clear_after_fs": 380, "kinetic_energy_far_away_eV": 0.96, "degrees_from_the_normal": 14, "turned_by_degrees": 166, "cost_of_the_rest_of_its_way_when_taken_out_eV": 0.01}], "greatest_kinetic_energy_of_one_of_the_slab's_atoms_eV": {"Si": {"in_the_trajectory": 11.32, "from_a_head-on_collision_of_two_free_atoms": 24.24}, "H": {"in_the_trajectory": 2.09, "from_a_head-on_collision_of_two_free_atoms": 2.4}, "Cl": {"in_the_trajectory": 0.41, "from_a_head-on_collision_of_two_free_atoms": 24.91}}, "where_the_energy_is_at_the_end_eV": {"the_motion_of_all_that_left": 0.96, "the_motion_of_all_that_stayed": 8.71, "potential_energy": 9.81, "taken_up_by_friction": 5.64, "lost_in_changes_of_electronic_state": 0.14, "lost_by_the_total's_error": -0.25}, "some_steps": {"columns": ["fs", "the projectile's depth, Å", "its kinetic energy, eV", "its nearest atom, Å", "the slab's kinetic energy, eV", "the potential energy, eV"], "rows": [[1.2, -2.11, 25.01, "H 2.99", 0.0, -0.01], [7.1, -1.46, 24.89, "H 2.40", 0.0, 0.11], [13.1, -0.81, 24.03, "H 1.92", 0.09, 0.87], [19.0, -0.18, 21.55, "H 1.93", 1.13, 2.32], [25.6, 0.46, 17.37, "Si 1.84", 1.33, 6.29], [31.2, 0.91, 9.04, "Si 1.60", 4.3, 11.7], [35.1, 1.12, 4.19, "Si 1.69", 9.68, 11.12], [56.8, 1.56, 1.02, "H 2.48", 15.38, 8.62], [131.9, 1.53, 0.29, "H 2.78", 5.74, 18.61], [209.3, 0.51, 0.76, "H 2.48", 8.13, 14.48], [296.5, -1.26, 0.95, "H 3.20", 7.15, 13.76], [353.7, -2.46, 0.96, "Cl 3.76", 7.94, 11.97], [394.2, null, null, null, 7.41, 11.84], [434.8, null, null, null, 9.03, 9.54]]}}, "the_hardest_collision": {"about": "The step with the greatest force on the projectile, before anything had left. Its potential energy counts from the slab at rest and the projectile far away, and is a single point in each method on r²SCAN's structures. ", "fs": 31.2, "depth_Å": 0.91, "nearest_atom": "Si", "distance_Å": 1.6, "r²SCAN_force_eV_per_Å": 27.2, "the_projectile's_kinetic_energy_eV": 9.04, "potential_energy_eV": {"r²SCAN": 11.7, "r²SCAN+rVV10": 11.54, "PBEsol": 10.96, "RPBE": 12.12}, "the_methods'_spread": "1.16 eV, which is 5% of the impact's energy"}, "afterwards": {"about": "The slab was relaxed in r²SCAN to forces of 0.06 eV/Å, which can leave a few tenths of an eV of strain. The lasting energy is that of this slab, and of each atom or group that was taken out, relaxed and at rest, over the untouched slab's and the free projectile's. The other methods' are single points on r²SCAN's structures. One k-point couples the damage to its periodic images, so each method's value includes +0.17 eV, by which a shifted 2×2 mesh changes r²SCAN's on the same structures.", "lasting_energy_eV (negative is downhill)": {"r²SCAN": 3.22, "r²SCAN+rVV10": 3.2, "PBEsol": 2.76, "RPBE": 3.13}, "methods_on_its_sign": "they agree", "starting_places_with_no_like_atom_within_1_Å": "2 Si, 2 Cl and 1 H", "the_furthest_moves_of_over_1_Å": ["Si from -0.08 0.39 -2.15 to -0.50 3.58 -4.58", "Si from -0.58 3.58 -4.66 to 0.18 3.02 -2.33", "H from -0.44 0.77 -0.75 to -1.29 0.28 -2.45", "Cl from 0.45 4.97 -0.03 to 1.67 5.43 0.28", "Si from 0.83 2.16 -3.39 to 1.17 1.07 -2.90", "Cl from 3.53 4.35 1.09 to 4.22 3.50 1.15"]}, "tests": [{"test": "The whole impact again in PBEsol, on the slab relaxed in that at the same lattice", "outcome": "The Ar is reflected, and keeps 1.14 eV (4.6% of its energy). Nothing else leaves within 492 fs. Once relaxed, atoms of the slab that have moved by over 1 Å: 2 Si and 3 H (the deepest began 2.2 Å beneath the host's top), of which 1 took a like atom's place (1 with no change of bonds, as when a group turns). The furthest move is 6.71 Å. Bonds between its remaining atoms that are broken: 3 Si–Si and 1 Si–H. New ones: 6 Si–Si and 2 Si–H (1.50 to 2.49 Å).", "the_projectile's_greatest_depth_Å": 1.89, "the_fastest_recoil_eV": 12.37}, {"test": "The whole impact again in RPBE, on the slab relaxed in that at the same lattice", "outcome": "The Ar is reflected, and keeps 1.48 eV (5.9% of its energy). Nothing else leaves within 418 fs. Once relaxed, atoms of the slab that have moved by over 1 Å: 4 Si and 4 H (the deepest began 5.0 Å beneath the host's top), of which 1 took a like atom's place. The furthest move is 3.73 Å. Bonds between its remaining atoms that are broken: 5 Si–Si and 2 Si–H. New ones: 5 Si–Si and 3 Si–H (1.50 to 2.53 Å).", "the_projectile's_greatest_depth_Å": 1.86, "the_fastest_recoil_eV": 11.13}], "starting_structure": {"about": "36 atoms at and beneath the first contact, relaxed in r²SCAN. All places are in Cartesian Å, with x and y from the aim, and z from the host's top. The line of flight crosses x = y = 0 at z = 3.08.", "cell": [[10.872, 10.872, 0.0], [-10.872, 10.872, 0.0], [0.0, 0.0, 28.9]], "r²SCAN_gap_on_these_k-points_eV": 1.39, "atoms": ["H 1.46 2.41 0.75", "Si 1.97 3.58 0.00", "Cl 0.45 4.97 -0.03", "Cl -2.32 -2.86 -0.62", "H -0.44 0.77 -0.75", "H 2.02 -1.64 -0.75", "H 4.67 1.02 -0.75", "H -3.90 4.09 -0.86", "H -4.24 -0.84 -1.28", "H 3.77 -3.52 -1.36", "H -2.29 2.41 -1.45", "Si -3.25 3.41 -2.00", "Si -3.35 -1.77 -2.05", "Si -0.08 0.39 -2.15", "Si 1.65 -1.27 -2.14", "Si 4.33 1.39 -2.16", "Si 2.63 3.10 -2.18", "H 0.01 -3.85 -2.39", "H -1.24 -5.18 -2.41", "H -1.24 5.70 -2.41", "Si -2.04 4.87 -3.34", "Si 0.80 -3.07 -3.36", "Si -4.69 -3.18 -3.36", "Si -1.89 -0.50 -3.37", "Si -4.73 2.26 -3.37", "Si 3.41 -0.37 -3.38", "Si 0.83 2.16 -3.39", "Si 2.13 -4.55 -4.65", "Si -0.58 3.58 -4.66", "Si -3.32 0.88 -4.67", "Si 4.81 -1.79 -4.67", "Si -0.62 -1.88 -4.79", "Si 2.12 0.89 -4.87", "Si -1.95 2.24 -6.04", "Si -1.98 -3.23 -6.10", "Si 0.74 -0.50 -6.14"]}, "notes_on_the_results": {"doubts": ["The run reached its limit of steps at 438 fs, so more might yet have happened."]}, "run_times": ["r²SCAN relaxation in VASP (204 atoms): 1,429 s on 32 vCPUs (Intel Xeon).", "single points of a free atom or molecule in VASP, in several spin states (r²SCAN) (1 atoms): 32 s on 16 vCPUs (AMD EPYC).", "a leg of a r²SCAN trajectory in VASP, 7 runs (205 atoms): 6,817 to 7,631 s each on 32 vCPUs (AMD EPYC, Intel Xeon).", "single points in VASP (r²SCAN, r²SCAN+rVV10, PBEsol, RPBE), 3 runs (204 to 205 atoms): 366 to 477 s each on 32 vCPUs (AMD EPYC, Intel Xeon).", "single points of a free atom or molecule in VASP, in several spin states (r²SCAN, r²SCAN+rVV10, PBEsol, RPBE) (1 atoms): 54 s on 16 vCPUs (AMD EPYC).", "r²SCAN relaxation in VASP, after an impact (204 atoms): 2,543 s on 32 vCPUs (Intel Xeon).", "single point in VASP (r²SCAN), 2 runs (204 atoms): 506 to 634 s each on 32 vCPUs (AMD EPYC, Intel Xeon).", "r²SCAN single point in VASP, with Bader's charges by critic2 (204 atoms): 854 s on 32 vCPUs (AMD EPYC).", "PBEsol relaxation in VASP (204 atoms): 632 s on 32 vCPUs (Intel Xeon).", "single points of a free atom or molecule in VASP, in several spin states (PBEsol) (1 atoms): 13 s on 16 vCPUs (AMD EPYC).", "a leg of a PBEsol trajectory in VASP, 4 runs (205 atoms): 4,567 to 7,537 s each on 32 vCPUs (AMD EPYC, Intel Xeon).", "PBEsol relaxation in VASP, after an impact (204 atoms): 1,772 s on 32 vCPUs (AMD EPYC).", "RPBE relaxation in VASP (204 atoms): 2,177 s on 32 vCPUs (AMD EPYC).", "single points of a free atom or molecule in VASP, in several spin states (RPBE) (1 atoms): 24 s on 16 vCPUs (AMD EPYC).", "a leg of a RPBE trajectory in VASP, 5 runs (205 atoms): 4,199 to 7,296 s each on 32 vCPUs (AMD EPYC).", "RPBE relaxation in VASP, after an impact (204 atoms): 3,422 s on 32 vCPUs (AMD EPYC)."]}